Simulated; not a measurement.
{"formula": "GaTi5S8", "space_group": "Cm", "property": "plasma frequency and Fermi velocity", "method": {"name": "r²SCAN", "program": "The DFT code and BoltzTraP2 26.3.1", "known_error": "In our tests on 28 metals, its plasma frequencies missed the measured ones by 13% in the median and were mostly too high, most of all in the magnets Fe and FeSn, at 1.7 and 2.6 times the measured."}, "notes": ["BoltzTraP2 interpolated the bands from 334 irreducible k-points. The sums over the Fermi surface are at 300 K, without spin–orbit coupling. The plasma frequency is Drude's, unscreened. All electrons are taken to have one mean free path λ, which isn't calculated. Correlations that make electrons heavier are left out.", "These are the figures of the magnetic order that is given, and can change much with that order.", "The remaining notes are on the crystal's structure and ground state.", "Without a U, r²SCAN can turn an insulating sulfide or selenide with moments into a metal, as r²SCAN did GaV₄S₈ in our tests, though most such metals had no gap in HSE06 either.", "r²SCAN can give a metal moments that are too large, or that the real one lacks, and can choose the wrong order."], "caution": "The crystal's structure or ground state is in some doubt; see the notes after the results.", "structure": {"cell": {"a": 17.797, "b": 3.429, "c": 8.909, "beta": 104.21}, "sites": [["Ga", "2a", 0, 0, 0], ["Ti", "2a", 0.1254, 0, 0.4227], ["Ti", "2a", 0.1656, 0, 0.7785], ["Ti", "2a", 0.4576, 0, 0.4308], ["Ti", "2a", 0.7534, 0, 0.0754], ["Ti", "2a", 0.7968, 0, 0.4374], ["S", "2a", 0.0353, 0, 0.5913], ["S", "2a", 0.2184, 0, 0.2601], ["S", "2a", 0.2961, 0, 0.9296], ["S", "2a", 0.37, 0, 0.5993], ["S", "2a", 0.5472, 0, 0.2567], ["S", "2a", 0.6207, 0, 0.9286], ["S", "2a", 0.701, 0, 0.5977], ["S", "2a", 0.8836, 0, 0.2642]], "relaxed_in": "r²SCAN", "starting_structure": "a guess, made by putting other elements into another crystal's structure, and relaxing or resizing it with learned potentials"}, "values": {"plasma_frequency_eV": 1.28, "rms_fermi_velocity_1e5_m_per_s": 1.75, "resistivity_times_mean_free_path_1e-16_ohm_m2": 56.0, "lowest_plasma_frequency_eV": 0.79, "highest_plasma_frequency_eV": 1.73, "resistivity_times_mean_free_path_along_best_axis_1e-16_ohm_m2": 32.8, "resistivity_times_mean_free_path_along_worst_axis_1e-16_ohm_m2": 134}, "ground_state": {"method": "r²SCAN", "program": "dft", "energy_above_hull_meV_per_atom": 71, "magnetic_order": "antiferromagnetic", "kind_of_order_is_decided_in_this_method": false}, "notes_on_the_results": {"notes": ["The plasma frequency is 1.73 eV along b, 1.13 at 6° from [101] and 0.79 at 20° from c, with a root mean square of 1.28. On their own k-mesh, these sums have 0.38 states per eV and atom at the Fermi level.", "The resistivity times λ is 32.8 × 10⁻¹⁶ Ω m² along b, 64.1 at 6° from [101] and 134 at 20° from c, with a harmonic mean of 56.0.", "The remaining notes are on the crystal's structure and ground state.", "The magnetic order is undecided, since the lowest states are too close to rank with confidence."]}, "run_times": {"this_property": ["r²SCAN single point with band energies, 5 runs (28 atoms, 225 k-points, spin-polarised): from 83 s (bands at 56 k-points) to 12 min (bands at 320 k-points) on 16 vCPUs, summing to 25 min.", "BoltzTraP2, band interpolation and Boltzmann transport, 3 runs (28 atoms, 26 bands): from 3 s (111 irreducible k-points) to 5 s (334 irreducible k-points) on 4 vCPUs (AMD EPYC), summing to 12 s.", "Together these used 6.8 vCPU-hours."]}}